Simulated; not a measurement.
{"property": "ideal shear strength", "host": "SrTiO3", "host_structure": "cubic perovskite", "load": "shear on (0 0 1) along [1 1 0]", "series": ["Ideal strengths of cubic perovskite SrTiO3", "The ideal strength of cubic perovskite crystals in shear on (0 0 1) along [1 1 0]"], "definition": "The crystal's (0 0 1) planes, whose normal is z, are sheared evenly towards [1 1 0], which is x, with its atoms and the other five stresses relaxed. The ideal strength is the first peak of the true stress against the engineering strain, along a path that keeps the cell's periodicity and the symmetry that the load leaves. It is an upper bound for a crystal with no defects, and real ones usually fail far below it.", "method": "r²SCAN, PBEsol and RPBE each relaxed the crystal and followed its own path, in VASP 6.6.1 (a patched build), in a cell of 5 atoms with 256 k-points and Gaussian smearing of 0.07 eV. All values are from plane waves to 600 eV and the PAW datasets Sr_sv_GW, Ti_sv_GW and O_GW_new. Stresses were corrected for the basis's Pulay stress. An optimiser of ours relaxed whatever the load's symmetry leaves free, until what was left should change the stress by about 1% or 0.02 GPa, though a point, even the peak, can be some 6% high where the crystal is about to give way. The highest point was then nudged, within that symmetry, and relaxed again more tightly. A fall of under 2% or 0.03 GPa isn't counted as a peak. The peak is the highest calculated point, so its strain can be off by half a step, and its stress can be about 2% low. HSE06 is a single point at r²SCAN's peak, on 54 k-points. Its stress is the slope of its energy along that path, with r²SCAN's change to the finer mesh added, so it only estimates its own peak. The runs had no spin. Gaps are those on the k-mesh. There is no spin–orbit coupling, zero-point motion or temperature.", "known_errors": "On the cases calculated so far, the main method missed its check against published measurements, most of them taken from abstracts or at second hand: a crystal's lowest limit in shear differed from the stress at an indenter's first pop-in by 38% (1.9 GPa) at the median of 22 crystals, and was the higher in 12, and the order was right in 83% of the pairs whose measurements differ by over 30%. In a sample of cases, a finer k-mesh with less smearing moved most peaks by under 1%, but several metals' by up to 7%. Where a curve pauses, the mesh can also decide whether that pause counts as the first peak, and so change the value severalfold. Single points in a second code, our DFT code, on the same structures gave most peak stresses within 2%, and all over 1 GPa within 6%. Where PBEsol's peak was estimated in the same way as HSE06's, as a test, it missed that functional's own by 1% at the median, but by over 10% in a few cases.", "doubts": ["Some of these results are doubtful; see the notes after them."], "peak_stress_GPa": {"r2SCAN": 32.7, "PBEsol": 31.7, "RPBE": 27.1, "HSE06": 32.9}, "agreement": "The methods span 5.8 GPa, or 19% of their mean size.", "strain_at_the_peak_percent": {"r2SCAN": 35.0, "PBEsol": 35.0, "RPBE": 31.5}, "how_the_path_ends": {"r2SCAN, PBEsol and RPBE": "The stress passes through a smooth peak."}, "earlier_instability": "Whether a distortion that the path forbids sets in earlier wasn't tested.", "unstrained_crystal": {"space_group": "Pm-3m (221)", "conventional_cell_to_which_the_indices_refer": {"r2SCAN": {"a_ang": 3.906}, "PBEsol": {"a_ang": 3.892}, "RPBE": {"a_ang": 3.972}}, "structure_r2SCAN": {"cell_ang": [[2.762, -2.762, 0.0], [2.762, 2.762, 0.0], [0.0, 0.0, 3.906]], "atoms_ang": ["Sr 0.000 0.000 0.000", "Ti 2.762 0.000 1.953", "O 2.762 0.000 0.000", "O 1.381 1.381 1.953", "O 1.381 -1.381 1.953"]}}, "path_r2SCAN": {"columns": ["strain_percent", "stress_GPa", "energy_meV_per_atom", "volume_change_percent", "strain_along_z_percent", "the_Sr–O_bond_that_stretches_most_ang", "gap_eV"], "rows": ["0.0 | 0.0 | 0.0 | 0.0 | 0.0 | 2.762 | 2.25", "1.4 | 1.72 | 0.9 | 0.0 | 0.0 | 2.776 | 2.22", "3.5 | 4.29 | 5.6 | 0.0 | 0.0 | 2.797 | 2.16", "7.0 | 8.58 | 22.3 | 0.1 | 0.2 | 2.835 | 2.04", "10.5 | 12.9 | 50.3 | 0.2 | 0.4 | 2.874 | 1.9", "14.0 | 17.1 | 89.5 | 0.4 | 0.8 | 2.916 | 1.74", "17.5 | 21.3 | 139.7 | 0.7 | 1.3 | 2.96 | 1.56", "21.0 | 25.2 | 200.9 | 1.1 | 2.3 | 3.009 | 1.35", "24.5 | 28.6 | 272.1 | 1.6 | 3.5 | 3.06 | 1.11", "28.0 | 31.2 | 351.8 | 2.4 | 5.3 | 3.118 | 0.89", "31.5 | 32.7 | 437.2 | 3.4 | 7.7 | 3.182 | 0.7", "35.0 | 32.7 | 523.7 | 5.0 | 10.8 | 3.254 | 0.56", "38.5 | 31.7 | 608.2 | 6.9 | 14.2 | 3.333 | 0.46"]}, "path_PBEsol_strain_percent_and_stress_GPa": "0.0 0.0; 1.4 1.6; 3.5 4.01; 7.0 8.02; 10.5 12.0; 14.0 16.0; 17.5 20.0; 21.0 23.7; 24.5 27.0; 28.0 29.8; 31.5 31.3; 35.0 31.7; 38.5 31.0", "path_RPBE_strain_percent_and_stress_GPa": "0.0 0.0; 1.4 1.48; 3.5 3.71; 7.0 7.43; 10.5 11.1; 14.0 14.8; 17.5 18.4; 21.0 21.6; 24.5 24.4; 28.0 26.3; 31.5 27.1; 35.0 26.5; 38.5 25.0", "at_the_highest_stress_r2SCAN": {"space_group": "C2/m (12)", "stresses_xx_yy_zz_yz_xz_xy_GPa_tension_positive": [0.01, 0.0, 0.05, 0.0, 32.7, 0.0], "bonds_in_the_cell_with_their_lengths_unstrained_and_here_ang": ["4 Sr–O: 2.76 to 3.25", "2 Ti–O: 1.95 to 2.27", "2 Sr–O: 2.76 to 2.71", "4 Ti–O: 1.95 to 1.90", "2 Sr–O: 2.76 to 2.67", "4 Sr–O: 2.76 to 2.63"], "structure": {"cell_ang": [[2.672, -2.708, 0.0], [2.672, 2.708, 0.0], [1.367, 0.0, 4.327]], "atoms_ang": ["Sr 0.000 0.000 0.000", "Ti 3.355 0.000 2.163", "O 2.672 0.000 0.000", "O 2.019 1.354 2.163", "O 2.019 -1.354 2.163"]}}, "gaps_there_on_HSE06's_mesh_eV": {"HSE06": 1.44, "r2SCAN": 0.54}, "notes_on_the_results": {"doubts": ["In r²SCAN this structure is unstable, or nearly so, even with no load: its lowest phonon is 2.88i THz at Γ, and its stiffness's least eigenvalue 123 GPa. So the values are those of a crystal that may distort only as far as its cell and symmetry allow."]}, "run_times": ["r²SCAN relaxation of the crystal, in VASP (5 atoms): 111 s on 16 vCPUs (AMD EPYC).", "r²SCAN relaxations along the path, in VASP (5 atoms): 539 s on 16 vCPUs (AMD EPYC).", "HSE06 single point at the peak, in VASP (5 atoms): 770 s on 32 vCPUs (AMD EPYC).", "r²SCAN single point at the peak, in VASP (5 atoms): 23 s on 16 vCPUs (Intel Xeon).", "r²SCAN phonons and stiffness of the unstrained crystal, in VASP (20 atoms): 211 s on 32 vCPUs (AMD EPYC).", "PBEsol relaxation of the crystal, in VASP (5 atoms): 20 s on 16 vCPUs (AMD EPYC).", "PBEsol relaxations along the path, in VASP (5 atoms): 340 s on 16 vCPUs (AMD EPYC).", "RPBE relaxation of the crystal, in VASP (5 atoms): 35 s on 16 vCPUs (AMD EPYC).", "RPBE relaxations along the path, in VASP (5 atoms): 439 s on 16 vCPUs (AMD EPYC)."]}